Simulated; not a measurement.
{"series": "Core-level shifts of the host's atoms around an interstitial guest next to a vacancy of O in monoclinic ZrO₂", "what_changes": "the guest and the charge, and with them at times the shape or the kind of site", "about": "These values are gathered from the members' own records, and the series may have further members that aren't given here. A pair of members is compared in the methods that have both. The methods disagree on it if two put it in opposite orders, each by more than any stated margin, and it's otherwise too close to tell if one is within that margin. Signs are counted likewise. A percentage is null where the mean size is within the margin. Agreement between methods doesn't show that they're right.", "quantities": [{"quantity": "the Zr 3d shift of the defect's own Zr, or else of the one whose bonds it changes most, or if our count of bonds finds none, of the one within 5.5 Å that has the largest initial-state shift, against its own site in the perfect crystal (or, if it's on none, the mean of the sites), in eV", "methods_and_checks": ["Each is a ΔSCF shift in VASP, with a whole core hole, on r²SCAN's structure in a cell of 144 sites, and is positive for a higher binding energy. A small v is a vacancy. This method missed its lab check: r²SCAN's shifts of hosts' atoms were a mean 56% off those measured for the same bonds at surfaces, at interfaces and in films, mostly too large at charged defects and too small at neutral ones, and its shifts of guests were 89% off. That of Si–H in silicon had the wrong sign, and no metal's line was checked."], "members": [{"member": "v_O–H_i(+1)", "note": "The Zr is on or near a site of its own, 2.1 Å from the nearest part of the defect, and has 6 O at 2.04 to 2.19 Å and 1 H at 2.18 Å. The empty site of O is of kind 2 of 2, which has 3 Zr at 2.05 to 2.16 Å in the perfect crystal. The H fills the vacancy, so this is simply H on that site.", "r²SCAN": 0.33, "HSE06": 0.35, "PBEsol": 0.3}, {"member": "v_O–H_i(-1)", "note": "The Zr is on or near a site of its own, 2.0 Å from the nearest part of the defect, and has 1 H at 1.99 Å and 6 O at 2.09 to 2.29 Å. The empty site of O is of kind 1 of 2, which has 4 Zr at 2.15 to 2.27 Å in the perfect crystal.", "r²SCAN": -1.54, "HSE06": -1.72, "PBEsol": -1.36}], "agreement": {"margin": 0.1, "all methods": {"on_each_member's_sign": {"agree": 2, "disagree": 0}, "on_each_pair's_order": {"agree": 1, "disagree": 0}}, "HSE06 against r²SCAN": {"on_each_member's_sign": {"agree": 2, "disagree": 0}, "on_each_pair's_order": {"agree": 1, "disagree": 0}, "mean_difference": -0.08, "mean_absolute_difference_as_percent_of_the_mean_size": 10.7, "mean_absolute_difference_in_changes_between_members_as_percent_of_their_mean_size": 10.7}, "PBEsol against r²SCAN": {"on_each_member's_sign": {"agree": 2, "disagree": 0}, "on_each_pair's_order": {"agree": 1, "disagree": 0}, "mean_difference": 0.075, "mean_absolute_difference_as_percent_of_the_mean_size": 11.2, "mean_absolute_difference_in_changes_between_members_as_percent_of_their_mean_size": 11.2}}}, {"quantity": "the O 1s shift of any O that is bonded to H, or else of the defect's own O, or else of the one whose bonds it changes most, or if our count of bonds finds none, of the one within 5.5 Å that has the largest initial-state shift, against its own site in the perfect crystal (or, if it's on none, the mean of the sites), in eV", "methods_and_checks": ["Each is a ΔSCF shift in VASP, with a whole core hole, on r²SCAN's structure in a cell of 144 sites, and is positive for a higher binding energy. A small v is a vacancy. This method missed its lab check: r²SCAN's shifts of hosts' atoms were a mean 56% off those measured for the same bonds at surfaces, at interfaces and in films, mostly too large at charged defects and too small at neutral ones, and its shifts of guests were 89% off. That of Si–H in silicon had the wrong sign, and no metal's line was checked."], "members": [{"member": "v_O–H_i(+1)", "note": "The O is on or near a site of its own, 2.4 Å from the nearest part of the defect, and has 4 Zr at 2.14 to 2.33 Å. It was chosen for its initial-state shift. The empty site of O is of kind 2 of 2, which has 3 Zr at 2.05 to 2.16 Å in the perfect crystal. The H fills the vacancy, so this is simply H on that site.", "r²SCAN": 0.4, "HSE06": 0.41, "PBEsol": 0.38}, {"member": "v_O–H_i(-1)", "note": "The O is on or near a site of its own, 2.3 Å from the nearest part of the defect, and has 4 Zr at 2.12 to 2.29 Å. It was chosen for its initial-state shift. The empty site of O is of kind 1 of 2, which has 4 Zr at 2.15 to 2.27 Å in the perfect crystal.", "r²SCAN": -0.43, "HSE06": -0.46, "PBEsol": -0.39}], "agreement": {"margin": 0.1, "all methods": {"on_each_member's_sign": {"agree": 2, "disagree": 0}, "on_each_pair's_order": {"agree": 1, "disagree": 0}}, "HSE06 against r²SCAN": {"on_each_member's_sign": {"agree": 2, "disagree": 0}, "on_each_pair's_order": {"agree": 1, "disagree": 0}, "mean_difference": -0.01, "mean_absolute_difference_as_percent_of_the_mean_size": 4.8, "mean_absolute_difference_in_changes_between_members_as_percent_of_their_mean_size": 4.8}, "PBEsol against r²SCAN": {"on_each_member's_sign": {"agree": 2, "disagree": 0}, "on_each_pair's_order": {"agree": 1, "disagree": 0}, "mean_difference": 0.01, "mean_absolute_difference_as_percent_of_the_mean_size": 7.2, "mean_absolute_difference_in_changes_between_members_as_percent_of_their_mean_size": 7.2}}}]}